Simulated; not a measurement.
{"series": "Pairs of Ti on a site of Mg with a defect on a site of O in rock-salt MgO, at the charge 0", "what_changes": "the partner", "about": "These values are gathered from the members' own records, and the series may have further members that aren't given here. A pair of members is compared in the methods that have both. The methods disagree on it if two put it in opposite orders, each by more than any stated margin, and it's otherwise too close to tell if one is within that margin. Signs are counted likewise. A percentage is null where the mean size is within the margin. Agreement between methods doesn't show that they're right.", "quantities": [{"quantity": "the relaxation volume, in Å³", "methods_and_checks": ["Plane-wave PAW DFT, from supercells' stresses, with each method on its own lattice. Against measurements, and as a share of their mean size, HSE06 missed the volumes of 12 dopants in Si, Ge, GaAs and diamond by 20% on average, the pressure shifts of 16 levels in Si, Ge, GaAs and InP by 19%, and the traceless dipoles of 6 defects in Si and diamond by 26%, with every clear sign right. Most of those levels' shifts are largely the band's own. No other host was checked, and so no oxide or nitride."], "members": [{"member": "F on a site of O", "HSE06": 8.2, "DD-r²SCAN": 7.1, "r²SCAN": 8.4}, {"member": "N on a site of O", "HSE06": 3.9, "DD-r²SCAN": 4.4, "r²SCAN": 4.1}, {"member": "a vacancy of O", "HSE06": 4.4, "DD-r²SCAN": 4.7, "r²SCAN": 4.4}], "agreement": {"margin": 0.7, "all methods": {"on_each_member's_sign": {"agree": 3, "disagree": 0}, "on_each_pair's_order": {"agree": 2, "disagree": 0, "too_close_to_tell": 1}}, "DD-r²SCAN against HSE06": {"on_each_member's_sign": {"agree": 3, "disagree": 0}, "on_each_pair's_order": {"agree": 2, "disagree": 0, "too_close_to_tell": 1}, "mean_difference": -0.1, "mean_absolute_difference_as_percent_of_the_mean_size": 11.5, "mean_absolute_difference_in_changes_between_members_as_percent_of_their_mean_size": 37.2}, "r²SCAN against HSE06": {"on_each_member's_sign": {"agree": 3, "disagree": 0}, "on_each_pair's_order": {"agree": 2, "disagree": 0, "too_close_to_tell": 1}, "mean_difference": 0.133, "mean_absolute_difference_as_percent_of_the_mean_size": 2.4, "mean_absolute_difference_in_changes_between_members_as_percent_of_their_mean_size": 4.7}}}]}